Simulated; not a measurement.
{"formula": "Sc4MgZn3", "space_group": "P4/mmm", "property": "Bader charges", "method": {"name": "r²SCAN, with Bader's analysis of the density", "program": "our DFT code", "known_error": "In our tests on over 100 crystals, our DFT code's and VASP's mean charges of an element differed by 0.01 e in the median, and by about 0.3 e at most, in perchlorates, where our DFT code's match a calculation with all the electrons."}, "notes": ["Sites are numbered by element in the order of the structure's list, and are given only where an element's atoms differ by 0.05 e or more.", "A Bader charge is not an oxidation state: in a salt it's usually smaller, and in an alloy it also counts how the atoms share the space.", "Our own script averages the atoms' charges, and gives any maximum of the density on a bond between two like atoms of a non-metal or metalloid to those atoms.", "Electrons between the atoms, as in an electride, count as an atom's unless the density has a maximum there."], "caution": "The crystal's structure or ground state is in some doubt; see the notes after the results.", "values": {"mean_charges_e": {"Sc": 1.33, "Mg": -0.31, "Zn": -1.68}, "charges_of_unlike_sites_e": {"Sc1": 1.22, "Sc2": 1.44, "Zn1": -1.49, "Zn2": -1.77}, "mean_basin_volumes_Å3": {"Sc": 13.6, "Mg": 23.6, "Zn": 26.6}}, "structure": {"cell": {"a": 3.342, "c": 14.117}, "sites": [["Sc", "2g", 0, 0, 0.1498], ["Sc", "2g", 0, 0, 0.3825], ["Mg", "1c", 0.5, 0.5, 0], ["Zn", "1d", 0.5, 0.5, 0.5], ["Zn", "2h", 0.5, 0.5, 0.2638]], "relaxed_in": "r²SCAN", "starting_structure": "a guess, made by putting other elements into another crystal's structure, and relaxing or resizing it with learned potentials"}, "ground_state": {"method": "r²SCAN", "program": "our DFT code", "energy_above_hull_meV_per_atom": 4, "magnetic_order": "none"}, "notes_on_the_results": {"notes": ["The remaining notes are on the crystal's structure and ground state.", "Learned potentials relaxed some other structures of this formula and put them higher, and DFT didn't calculate them, so one may still be lower."]}, "run_times": {"this_property": ["Our DFT code, r²SCAN single point with Bader charges (8 atoms, 576 k-points): 24 s on 4 vCPUs (AMD EPYC)."]}}